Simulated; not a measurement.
{"series": "Covers on the 1.09 nm (112) film of NbP (TaAs type) whose faces are the two unlike sides of one cut, with the upper ending in Nb", "what_changes": "the element on its upper face, at 3.4 atoms per nm²", "about": "These values are gathered from the members' own records, and the series may have further members that aren't given here. A pair of members is compared in the methods that have both. The methods disagree on it if two put it in opposite orders, each by more than any stated margin, and it's otherwise too close to tell if one is within that margin. Signs are counted likewise. A percentage is null where the mean size is within the margin. Agreement between methods doesn't show that they're right.", "quantities": [{"quantity": "the change in the ballistic conductance along [1-10], in % of the bare film's", "methods_and_checks": ["Plane-wave DFT in VASP, for perfect, free-standing cuts through the crystal, relaxed in r²SCAN, and scaled to each other method's lattice. The cover has one atom in each repeat of the bare film, or 3.4 per nm². It's perfectly ordered, so it changes the bands but scatters nothing. Its atoms lie 4.7 Å apart, in rows that are 6.2 Å apart and run at 0° to [1-10] and 90° to [11-1]. PBEsol+SOC has spin–orbit coupling. Sizes are nominal. The ballistic conductance counts the open channels at 300 K, and isn't a resistivity. It hasn't been checked against measurements."], "members": [{"member": "Cl", "note": "It has moments in r²SCAN, unlike the bulk in these runs. r²SCAN tends to overestimate a metal's moments, so they may be too large or spurious. The methods differ by over half on the largest moment, which is part of their spread.", "r²SCAN": 4.0, "PBEsol": -19.0, "RPBE": -20.0, "PBEsol+SOC": -19.0}, {"member": "F", "note": "It has moments in r²SCAN, unlike the bulk in these runs. r²SCAN tends to overestimate a metal's moments, so they may be too large or spurious. The methods differ by over half on the largest moment, which is part of their spread.", "r²SCAN": 13.0, "PBEsol": -12.0, "RPBE": -13.0, "PBEsol+SOC": -13.0}, {"member": "H", "note": "It has moments in r²SCAN, unlike the bulk in these runs. r²SCAN tends to overestimate a metal's moments, so they may be too large or spurious. The methods differ by over half on the largest moment, which is part of their spread.", "r²SCAN": 12.0, "PBEsol": -18.0, "RPBE": -18.0, "PBEsol+SOC": -18.0}, {"member": "N", "note": "It has moments in r²SCAN, unlike the bulk in these runs. r²SCAN tends to overestimate a metal's moments, so they may be too large or spurious. The methods differ by over half on the largest moment, which is part of their spread. In PBEsol the conductance changes by over half within 0.1 eV of the chemical potential, so a small error in the levels would move it much.", "r²SCAN": -15.0, "PBEsol": -43.0, "RPBE": -40.0, "PBEsol+SOC": -42.0}, {"member": "O", "note": "Of the bare film. It has moments in r²SCAN, unlike the bulk in these runs. r²SCAN tends to overestimate a metal's moments, so they may be too large or spurious. Of the bare film. The methods differ by over half on the largest moment, which is part of their spread.", "r²SCAN": -19.0, "PBEsol": -44.0, "RPBE": -44.0, "PBEsol+SOC": -44.0}], "agreement": {"margin": 3.0, "all methods": {"on_each_member's_sign": {"agree": 2, "disagree": 3}, "on_each_pair's_order": {"agree": 7, "disagree": 0, "too_close_to_tell": 3}}, "PBEsol against r²SCAN": {"on_each_member's_sign": {"agree": 2, "disagree": 3}, "on_each_pair's_order": {"agree": 7, "disagree": 0, "too_close_to_tell": 3}, "mean_difference": -26.2, "mean_absolute_difference_as_percent_of_the_mean_size": 207.9, "mean_absolute_difference_in_changes_between_members_as_percent_of_their_mean_size": 18.7}, "RPBE against r²SCAN": {"on_each_member's_sign": {"agree": 2, "disagree": 3}, "on_each_pair's_order": {"agree": 8, "disagree": 0, "too_close_to_tell": 2}, "mean_difference": -26.0, "mean_absolute_difference_as_percent_of_the_mean_size": 206.3, "mean_absolute_difference_in_changes_between_members_as_percent_of_their_mean_size": 14.3}, "PBEsol+SOC against r²SCAN": {"on_each_member's_sign": {"agree": 2, "disagree": 3}, "on_each_pair's_order": {"agree": 7, "disagree": 0, "too_close_to_tell": 3}, "mean_difference": -26.2, "mean_absolute_difference_as_percent_of_the_mean_size": 207.9, "mean_absolute_difference_in_changes_between_members_as_percent_of_their_mean_size": 17.6}}}, {"quantity": "the change in the ballistic conductance along [11-1], in % of the bare film's", "methods_and_checks": ["Plane-wave DFT in VASP, for perfect, free-standing cuts through the crystal, relaxed in r²SCAN, and scaled to each other method's lattice. The cover has one atom in each repeat of the bare film, or 3.4 per nm². It's perfectly ordered, so it changes the bands but scatters nothing. Its atoms lie 4.7 Å apart, in rows that are 6.2 Å apart and run at 0° to [1-10] and 90° to [11-1]. PBEsol+SOC has spin–orbit coupling. Sizes are nominal. The ballistic conductance counts the open channels at 300 K, and isn't a resistivity. It hasn't been checked against measurements."], "members": [{"member": "Cl", "note": "It has moments in r²SCAN, unlike the bulk in these runs. r²SCAN tends to overestimate a metal's moments, so they may be too large or spurious. The methods differ by over half on the largest moment, which is part of their spread.", "r²SCAN": -26.0, "PBEsol": 15.0, "RPBE": 2.0, "PBEsol+SOC": 17.0}, {"member": "F", "note": "It has moments in r²SCAN, unlike the bulk in these runs. r²SCAN tends to overestimate a metal's moments, so they may be too large or spurious. The methods differ by over half on the largest moment, which is part of their spread.", "r²SCAN": -36.0, "PBEsol": 13.0, "RPBE": 5.0, "PBEsol+SOC": 15.0}, {"member": "H", "note": "It has moments in r²SCAN, unlike the bulk in these runs. r²SCAN tends to overestimate a metal's moments, so they may be too large or spurious. The methods differ by over half on the largest moment, which is part of their spread.", "r²SCAN": -24.0, "PBEsol": 6.0, "RPBE": 5.0, "PBEsol+SOC": 7.0}, {"member": "N", "note": "It has moments in r²SCAN, unlike the bulk in these runs. r²SCAN tends to overestimate a metal's moments, so they may be too large or spurious. The methods differ by over half on the largest moment, which is part of their spread. In PBEsol the conductance changes by over half within 0.1 eV of the chemical potential, so a small error in the levels would move it much.", "r²SCAN": -23.0, "PBEsol": -18.0, "RPBE": 0.0, "PBEsol+SOC": -15.0}, {"member": "O", "note": "Of the bare film. It has moments in r²SCAN, unlike the bulk in these runs. r²SCAN tends to overestimate a metal's moments, so they may be too large or spurious. Of the bare film. The methods differ by over half on the largest moment, which is part of their spread.", "r²SCAN": -27.0, "PBEsol": -4.0, "RPBE": -3.0, "PBEsol+SOC": -2.0}], "agreement": {"margin": 3.0, "all methods": {"on_each_member's_sign": {"agree": 0, "disagree": 3, "too_close_to_tell": 2}, "on_each_pair's_order": {"agree": 0, "disagree": 4, "too_close_to_tell": 6}}, "PBEsol against r²SCAN": {"on_each_member's_sign": {"agree": 2, "disagree": 3}, "on_each_pair's_order": {"agree": 0, "disagree": 4, "too_close_to_tell": 6}, "mean_difference": 29.6, "mean_absolute_difference_as_percent_of_the_mean_size": 108.8, "mean_absolute_difference_in_changes_between_members_as_percent_of_their_mean_size": 365.5}, "RPBE against r²SCAN": {"on_each_member's_sign": {"agree": 0, "disagree": 2, "too_close_to_tell": 3}, "on_each_pair's_order": {"agree": 0, "disagree": 2, "too_close_to_tell": 8}, "mean_difference": 29.0, "mean_absolute_difference_as_percent_of_the_mean_size": 106.6, "mean_absolute_difference_in_changes_between_members_as_percent_of_their_mean_size": 141.4}, "PBEsol+SOC against r²SCAN": {"on_each_member's_sign": {"agree": 1, "disagree": 3, "too_close_to_tell": 1}, "on_each_pair's_order": {"agree": 0, "disagree": 4, "too_close_to_tell": 6}, "mean_difference": 31.6, "mean_absolute_difference_as_percent_of_the_mean_size": 116.2, "mean_absolute_difference_in_changes_between_members_as_percent_of_their_mean_size": 358.6}}}]}